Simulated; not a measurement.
{"formula": "K2RaIrO4", "space_group": "I-4m2", "property": "magnetic ground state among collinear orders", "method": {"name": "r²SCAN", "program": "dft", "known_error": "On insulators without a U in our tests, it told rightly whether a magnet has a net moment or is an antiferromagnet in 124 of 135, missed measured ordered moments by 0.4 μB on average, and gave an order to 9 of 22 that really have none."}, "notes": ["The moments are spins alone, and a site's is that within a sphere whose radius is about 0.4 of its atom's shortest bond. That holds only a third to three quarters of a 4d or 5d ion's spin.", "The values with spin–orbit coupling rest on a further run, with no atom moved and the spins started along c. All the others leave it out.", "Nearly all the compounds of Ra from which the hull is built are copies of like elements' compounds, so a missing competing phase is likelier than usual.", "With spin–orbit coupling a gap in r²SCAN is usually too narrow, so it needn't be nearer the real one than the gap without.", "The magnetic orders were compared without spin–orbit coupling, which is strong on Ir, and can change which is lowest."], "caution": "Some of these results are doubtful; see the notes after them.", "structure": {"cell": {"a": 6.361, "c": 7.219}, "sites": [["K", "2a", 0, 0, 0], ["K", "2c", 0, 0.5, 0.25], ["Ra", "2b", 0, 0, 0.5], ["Ir", "2d", 0, 0.5, 0.75], ["O", "8h", 0.288, 0.788, 0.25]], "relaxed_in": "r²SCAN", "starting_structure": "a guess, made by putting other elements into another crystal's structure, with its cell estimated from like compounds, by learned potentials and a fit to DFT's volumes"}, "values": {"magnetic_order": "antiferromagnetic", "kind_of_order_is_decided_in_this_method": true, "net_moment_μB_per_formula_unit": 0.0, "site_moments_μB": {"Ir": [1.16, -1.16], "O": [0.27, -0.27]}, "with_spin_orbit": {"sizes_of_spin_moments_μB": {"Ir": 1.11, "O": 0.26}}, "without_it_on_the_same_k_points": {"sizes_of_spin_moments_μB": {"Ir": 1.16, "O": 0.27}}, "list_of_orders": [{"order": "the ground state's order (spins opposed in all of the Ir–Ir pairs at 5.77 Å, none at 6.36 Å and none at 7.22 Å)", "energy_meV_per_magnetic_atom": -7.8}, {"order": "spins opposed in half of the Ir–Ir pairs at 5.77 Å, all at 6.36 Å and all at 7.22 Å", "energy_meV_per_magnetic_atom": -7.4}, {"order": "spins opposed in half of the Ir–Ir pairs at 5.77 Å, all at 6.36 Å and none at 7.22 Å", "energy_meV_per_magnetic_atom": -7.3}, {"order": "spins opposed in half of the Ir–Ir pairs at 5.77 Å, half at 6.36 Å and all at 7.22 Å", "energy_meV_per_magnetic_atom": -6.1}, {"order": "parallel spins", "energy_meV_per_magnetic_atom": 0}]}, "ground_state": {"method": "r²SCAN", "program": "dft", "energy_above_hull_meV_per_atom": 0}, "notes_on_the_results": {"notes": ["By their coarse meshes of k-points, the list's energies can be several meV off.", "Spins are opposed in all of the Ir–Ir pairs at 5.77 Å and in none at 6.36 Å. The spins form alternating (001) layers, 3.6 Å apart.", "This is the lowest state found from seven collinear starts. The list's distances and energies, per Ir, are from rougher runs with fewer k-points, on the structure relaxed from parallel spins. With the full k-points, and relaxed only where that promised a gain, this state lies 7.8 meV per Ir below parallel spins. Relaxing this order promised next to no gain, so its structure is the one to which the parallel start relaxed. The list leaves out further states, from −4.1 up.", "Without a U, the gap in r²SCAN of a compound with moments on an open d shell can be several times too narrow."]}}